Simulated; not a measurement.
{"reaction": "MoCl2F2 + HF → MoClF3 + HCl", "what": "Protolysis in the gas: the F of HF takes the place of Cl on Mo, and that leaves with its H.", "about": "One reaction of two uncharged molecules in the gas. The first is a precursor for atomic layer or chemical vapour deposition, a fragment of one or the product of its earlier exchanges, and the other a co-reactant, etchant, by-product or radical that it may meet. Such reactions run where doses overlap, and are only analogues of those on a surface. The reaction was listed by rule, so the same pair may react faster in another way, and its molecules may never have been made. Each is taken as a monomer, though some, such as BH3 and many of Al's, dimerise. Formulas show which atoms are joined, and no multiple bonds.", "method": {"program": "PySCF 2.15.1, in Gaussian basis sets with density fitting. Elements beyond Kr have scalar-relativistic core potentials, and lighter ones no relativity.", "search": "The learned potential OrbMol-v2 searched each molecule's shapes, conformers and spins. It sought the path from random guesses with the bonds half made, and by drawing the free molecules together, and followed each saddle down on both sides. Isomers of one complex are taken to interconvert freely.", "structures": "The lowest few forms of each molecule and the lowest path's saddles were relaxed in ωB97X-D3(BJ), in def2-TZVP with def2-SVP on C and H. So were that path's intermediates, and the reactants' complex and the deepest one where the potential binds them by over 34 kJ/mol, in one whole spin. That functional also gave the harmonic vibrations (by finite differences), the dipoles, the Mayer bond orders and the Hirshfeld charges, whose free atoms are spherical, spin-restricted Hartree–Fock ones.", "energies": "Single points on those structures in def2-TZVPD, with no counterpoise correction. ωB97M-V is the main method, and each molecule has the spin that is lowest in it. Open shells are unrestricted, and so is a singlet saddle, pair's complex or molecule with a partly filled d shell, where ωB97X-D3(BJ) finds that lower. Those states were tested for stability only in that functional, from which the others start. The d⁰ molecules of Cr, Ru and Os were tested too, unless a doubt says otherwise, but are taken as open shells only where all four functionals prefer that by 8 kJ/mol or more, since exact exchange favours it. Other singlet molecules are restricted and untested. r²SCAN has no exact exchange, and usually puts barriers too low. Spin–orbit coupling is left out, but for the levels of free O, OH and halogen atoms, which are from separate first-order PBE0 runs in our DFT code.", "CCSD(T)": "On restricted Hartree–Fock orbitals with a frozen core, in def2-TZVPP, plus MP2's change on going to def2-QZVPP. It isn't extrapolated to a complete basis. Transition metals' outer s and p shells, and the d shells of Ga to Br and In to I, are correlated in these valence bases with no counterpoise correction, which overbinds their saddles and complexes (by up to 26 kJ/mol, or 39%, in a few tests in MP2).", "thermal_terms": "Ideal gases at 1 bar, of rigid rotors with unscaled harmonic vibrations, each in one conformer. The entropy of modes under about 100 cm⁻¹ is damped by Grimme's formula. All the methods share these terms.", "rates": "Transition-state theory from the free reactants over each saddle, with Eckart's tunnelling. That is in series with their meeting, as hard spheres 5 Å across, and with the products' parting, by detailed balance with such a meeting (or for a single product, with its falling apart at kT/h). They're forward rates, in the limit of high pressure, with any complex in a steady state. An error of 10 kJ/mol changes one eightfold at 300 °C. The shared entropies' error can be tenfold too, and isn't in the spread."}, "known_errors": ["Against measurements on small molecules, ωB97M-V missed three of our five marks. Its reaction enthalpies are off by 7 kJ/mol on average (8%) in 27 cases with no transition metal, which passed, and by 20 (24%) in 14 with one, which missed. Its 16 rates of abstraction are off threefold on average, which passed. Its 12 other rates are off twentyfold, and their changes between like cases by 106%, which missed. The worst are its only two of transition metals: Ti(NMe2)4 with NH3 is ten million times too slow, for no known reason, and Fe(CO)4 with H2, which changes spin, 20,000 times too fast. Its 20 activation energies are off by 7 kJ/mol (42%), which missed. In that order CCSD(T), which lacks that Ti case, is off by 6%, 16%, elevenfold, eightfold and 21%. Four more cases have no calculated rate. Nearly all the rates are of silanes and germanes, and none is of Mo, W, Ru, Rh or Ir, nor of an exchange between centres, a silylation, an addition to an oxo or a transfer of O.", "In 47 random cases with a rate, most of them small, a separate search from other random starts gave one over ten times higher in 1 (2%), by 300,000 times, and over ten times lower in 2.", "DFT refines only the potential's lowest saddle for a stage, unless that fails. "], "molecules": {"MoCl2F2": {"spin": "triplet", "other_spins_over_it_kJ_mol": {"singlet, as one determinant that mixes spins (⟨S²⟩ is 0.98 in ωB97M-V), so the pure spin's gap can be twice this": {"ωB97M-V": 34.8, "PW6B95-D3(BJ)": 33.7, "PBE0-D3(BJ)": 36.7, "r²SCAN-D4": 43.8}}, "reacting_bonds": ["Mo–Cl 2.23 Å, order 1.11"], "charges_e": ["Mo +0.81"], "dipole_D": 0.35, "symmetry_number": 2}, "HF": {"spin": "singlet", "reacting_bonds": ["H–F 0.93 Å, order 0.97"], "dipole_D": 1.9, "symmetry_number": 1}, "MoClF3": {"spin": "triplet", "other_spins_over_it_kJ_mol": {"singlet, as one determinant that mixes spins (⟨S²⟩ is 1.00 in ωB97M-V), so the pure spin's gap can be twice this": {"ωB97M-V": 37.1, "PW6B95-D3(BJ)": 36.0, "PBE0-D3(BJ)": 38.9, "r²SCAN-D4": 46.5}}, "reacting_bonds": ["Mo–F 1.84 Å, order 0.89"], "charges_e": ["Mo +0.91"], "dipole_D": 0.79, "symmetry_number": 3}, "HCl": {"spin": "singlet", "reacting_bonds": ["H–Cl 1.28 Å, order 0.99"], "dipole_D": 1.26, "symmetry_number": 1}}, "reaction_enthalpy_at_298_K_kJ_mol": {"ωB97M-V": 8.3, "PW6B95-D3(BJ)": 15.0, "PBE0-D3(BJ)": 17.7, "r²SCAN-D4": 11.3, "CCSD(T)": 17.9, "range": "9.6 kJ/mol, 68% of their mean size", "signs": "agree"}, "of_which_zero_point_kJ_mol": -4.6, "reaction_entropy_at_298_K_J_mol_K": 0.9, "ωB97M-V_reaction_free_energy_at_1_bar_kJ_mol": {"100 °C": 7.9, "200 °C": 7.7, "300 °C": 7.5, "400 °C": 7.3}, "paths": [{"whole_spin": "triplet", "tries": 216, "path": "The lowest found. A lower one may exist.", "stages": [{"saddle_between": "the reactants' complex and the products' complex, by descents in DFT", "imaginary_mode_cm-1": "112i", "enthalpy_over_the_free_reactants_at_298_K_kJ_mol": {"ωB97M-V": 34.6, "PW6B95-D3(BJ)": 43.1, "PBE0-D3(BJ)": 41.4, "r²SCAN-D4": 30.0, "CCSD(T)": 40.8, "range": "13.1 kJ/mol, 34% of their mean size", "signs": "agree"}, "of_which_zero_point_kJ_mol": 5.4, "entropy_at_298_K_J_mol_K": -144.6, "parting": ["Mo–Cl 2.43 Å, order 0.75", "H–F 1.00 Å, order 0.73"], "forming": ["Mo–F 2.17 Å, order 0.34", "H–Cl 1.87 Å, order 0.23"], "charge_on_the_first_reactants_atoms_e": -0.07, "spin_on_them": 1.97, "structure_Å": "Mo 0.00 0.00 0.00; Cl 0.40 1.57 1.58; Cl -0.54 -0.93 -2.17; F -1.38 -0.87 0.83; F 1.62 -0.81 -0.11; F -1.38 1.33 -1.02; H -1.42 0.67 -1.78"}], "lowest_complexes_found": [{"what": "the reactants' complex", "enthalpy_over_the_free_reactants_at_298_K_kJ_mol": {"ωB97M-V": -39.4, "PW6B95-D3(BJ)": -33.6, "PBE0-D3(BJ)": -33.1, "r²SCAN-D4": -41.1, "range": "8.0 kJ/mol, 22% of their mean size", "signs": "agree"}, "entropy_at_298_K_J_mol_K": -127.5, "parting": ["Mo–Cl 2.27 Å, order 1.01", "H–F 0.94 Å, order 0.91"], "forming": ["Mo–F 2.38 Å, order 0.19", "H–Cl 2.48 Å, order 0.04"], "charge_on_the_first_reactants_atoms_e": -0.13, "spin_on_them": 1.99}]}], "rates": {"°C": [100, 200, 300, 400], "log10_rate_constant_cm3_per_molecule_and_s": {"ωB97M-V": [-18.8, -17.6, -16.8, -16.2], "PW6B95-D3(BJ)": [-20.0, -18.5, -17.6, -16.8], "PBE0-D3(BJ)": [-19.7, -18.3, -17.4, -16.7], "r²SCAN-D4": [-18.2, -17.1, -16.4, -15.8], "CCSD(T)": [-19.7, -18.3, -17.3, -16.7], "range": [1.8, 1.4, 1.2, 1.0]}, "ωB97M-V_log10_chance_per_collision": [-9.5, -8.4, -7.6, -7.0], "ωB97M-V_limited_at_300_°C_by": "a saddle", "ωB97M-V_tunnelling_factor_at_the_highest_saddle": [1.0, 1.0, 1.0, 1.0]}, "run_times": ["search over shapes, conformers and spins, with the learned potential OrbMol-v2, 4 runs (2 to 5 atoms): 10 to 25 s each on 4 vCPUs (AMD EPYC).", "ωB97X-D3(BJ) relaxations and vibrations, and single points in four functionals, in PySCF, 2 runs (5 atoms): 1,013 to 1,846 s each on 16 vCPUs (AMD EPYC).", "ωB97X-D3(BJ) relaxations and vibrations, and single points in four functionals, in PySCF, 2 runs (2 atoms): 8 to 10 s each on 4 vCPUs (AMD EPYC).", "search for a reaction's path, with the learned potential OrbMol-v2, 2 runs (7 atoms): 96 to 233 s each on 16 vCPUs (AMD EPYC, Intel Xeon).", "ωB97X-D3(BJ) saddle search and vibrations, and single points in four functionals, in PySCF (7 atoms): 2,460 s on 8 vCPUs (AMD EPYC).", "ωB97X-D3(BJ) relaxation of a complex, its vibrations, and single points in four functionals, in PySCF (7 atoms): 604 s on 8 vCPUs (AMD EPYC).", "CCSD(T) in a triple-zeta basis, and MP2 in that and a quadruple-zeta one, in PySCF, 2 runs (5 to 7 atoms): 1,383 to 5,747 s each on 16 vCPUs (AMD EPYC, Intel Xeon).", "CCSD(T) in a triple-zeta basis, and MP2 in that and a quadruple-zeta one, in PySCF, 2 runs (2 atoms): 4 s each on 4 vCPUs (AMD EPYC).", "CCSD(T) in a triple-zeta basis, and MP2 in that and a quadruple-zeta one, in PySCF (5 atoms): 1,758 s on 8 vCPUs (AMD EPYC)."]}